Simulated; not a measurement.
{"property": "nucleation of a metal on a surface: a small cluster, flat against heaped", "metal": "Mo", "atoms": 5, "substrate": "bare tetragonal W₂N(001), of the β-Mo₂N type", "series": ["Mo clusters on bare tetragonal W₂N(001), of the β-Mo₂N type, by the number of atoms", "Clusters of 5 atoms on bare tetragonal W₂N(001), of the β-Mo₂N type, by the metal", "Clusters of 5 Mo atoms, by the substrate"], "slab": "The slab was cut from the bulk crystal, with 4 atomic layers. The lowest 2 are held at the bulk's places. Its cell has 96 atoms. This ordered crystal is a model of the cubic phase, whose N atoms are disordered. So a structure in which the slab's atoms have moved far can count some of that gain as binding.", "method": "Plane-wave PAW DFT, with a dipole correction, a 3×3 k-mesh and 0.15 eV of Gaussian smearing, from which the energies are extrapolated to none. PBEsol (cutoff 510 eV) chose the structures. r²SCAN+rVV10 (510 eV) and RPBE (510 eV) relaxed those again wherever they give a value, with no wider search. All are on r²SCAN+rVV10's lattice. In the DFT code each final energy had a search for lower electronic states with collinear spins, which doesn't try every magnetic order. There is no spin–orbit, zero-point or thermal term, and no vibrations were calculated. The free atom is in each method's lowest state, which needn't be the real atom's.", "search": "The learned potentials PET-MAD-S v1.6.0 and PET-OMat-S v1.0.0 (with D3) and a third one relaxed 470 random, grown and altered starts, and any that split or came within 4.3 Å of its periodic image was dropped. PBEsol at 450 eV on a 2×2 k-mesh shifted off Γ began to relax 22 of their low structures, and went on with 6, of which 4 had the full settings. A potential also chose some of the relaxations' steps, but every structure here ends on DFT's own forces (at most 0.06 eV/Å, or 0.08 in the other relaxed methods).", "definitions": "A cluster is heaped if an atom sits on top of others, or stands over 1.2 Å above one and clearly further from the slab, so an upright one counts. Any other is called flat, and can be tilted, puckered or even three-dimensional. Either may be a saddle. One under which a bond of the slab has parted counts apart, as reacted. Reactions, alloying and defects weren't searched for. But for their difference, the energies are of the lower of flat and heaped, and a positive binding is a gain.", "known_errors": "This method missed our own marks against measurements. In r²SCAN+rVV10, dimers' binding on metals had a median error of 47% (0.09 eV; always guessing the measured median gives 34%), too strong in 6 of 14, with the right sign in 10 of 11 changes over 0.1 eV. Lone atoms' binding, nearly all on metals, had a median error of 26% (0.53 eV; always guessing the measured median gives 15%), too strong in 21 of 26, with the right sign in 48 of 62 changes over 0.1 eV. Whether the flat cluster of six is the lower gave the observed wetting in 50 of 59 pairs, and wrongly said 'wets' in 9 and 'does not wet' in 0, while guessing that metals alone are wetted gets 50. No nitride, silica or passivated face was among these. A search of twice the effort from another seed, on 25 random pairs of this sort, ended over 0.1 eV lower for 8 of 129 structures and as much higher for 1 (by at most 1.2 eV, or 11% of that one's binding against free atoms). It found 6 forms that the first hadn't, and missed 3. With a denser mesh (and a metal one layer thicker) or a wider sheet, the binding per atom of 12 clusters of four against free atoms moved by at most 0.09 eV (2%). Heaped less flat moved by at most 0.11 eV (10% of its mean size), but for one case whose new search missed the lowest heap, by 2.0 eV.", "doubts": ["Some of these results are doubtful; see the notes after them."], "energies_eV": {"heaped less flat, for the whole cluster (positive if flat is lower)": {"PBEsol": 0.16, "r²SCAN+rVV10": 0.31, "RPBE": -0.14}, "binding per atom, against lone adatoms": {"PBEsol": 0.73, "r²SCAN+rVV10": 0.72, "RPBE": 0.7}, "binding of the last atom, against a lone adatom": {"PBEsol": 0.79, "r²SCAN+rVV10": 0.93, "RPBE": 0.8}, "energy per atom over the bulk metal": {"PBEsol": 1.15, "r²SCAN+rVV10": 1.09, "RPBE": 1.13}, "binding per atom, against free atoms": {"PBEsol": 5.97, "r²SCAN+rVV10": 4.89, "RPBE": 4.52}, "binding against two clusters, of 3 and 2 atoms": {"PBEsol": 1.66, "r²SCAN+rVV10": 1.54, "RPBE": 1.67}}, "agreement_on_the_sign": {"heaped less flat, for the whole cluster (positive if flat is lower)": "the methods disagree", "binding per atom, against lone adatoms": "all 3 methods agree"}, "reacted_over_the_lowest_intact_in_PBEsol_eV": -2.19, "structures_in_PBEsol": {"surface_cell_ang": [[12.1, 0.0], [0.0, 12.1]], "flat": {"shape": "planar", "raised_atoms": 0, "distances_between_neighbours_ang": [2.43, 2.47, 2.47, 2.63, 2.87, 3.34], "each_atom's_nearest_in_the_slab_ang": ["W 2.60, W 2.68, W 2.70", "N 2.01", "N 2.07", "W 2.62, W 2.65, W 2.69, W 2.86", "W 2.45, W 2.52, W 2.67"], "heights_over_the_clean_slab's_highest_atom_but_H_ang": [1.53, 1.55, 1.68, 1.29, 1.33], "largest_move_of_a_slab_atom_but_H_ang": 0.44, "bader_charge_e": 0.31, "atoms'_Hirshfeld_moments_muB": [0.0, 0.0, 0.0, 0.0, 0.0], "moment_of_the_cell_muB": 0.0, "work_function_eV": 4.1, "binding_within_the_cluster_lifted_off_and_frozen_eV": 11.42, "binding_of_that_frozen_cluster_to_the_slab_eV": 18.44, "distance_to_its_periodic_image_ang": 6.7, "atoms_from_its_middle_ang": ["Mo 0.96 2.18 0.05", "Mo 0.84 -0.44 0.07", "Mo -1.45 1.98 0.21", "Mo -1.62 -0.45 -0.19", "Mo 1.28 -3.27 -0.14"], "nearest_slab_atoms_ang": ["N 1.34 -0.43 -1.88", "N -1.86 2.54 -1.75", "W 2.68 -2.04 -1.74", "W -0.51 -2.32 -1.64", "W -0.23 1.03 -1.95", "W -3.39 0.84 -1.68", "W 2.68 -4.95 -1.69", "W 2.74 1.16 -1.67", "W -0.16 3.94 -1.66", "W -3.39 -2.07 -1.76", "W -0.27 -5.12 -1.76", "W 2.69 3.99 -1.75", "W -1.94 -0.63 -3.48", "N 4.31 -3.59 -1.55", "W 1.19 -3.58 -3.49"]}, "heaped": {"shape": "three-dimensional", "raised_atoms": 1, "distances_between_neighbours_ang": [2.37, 2.37, 2.55, 2.56, 2.56, 2.56, 2.63, 2.64], "each_atom's_nearest_in_the_slab_ang": ["N 2.08", "N 2.08", "W 3.74", "W 2.62, W 2.70, W 2.70, W 2.97", "W 2.62, W 2.70, W 2.70, W 2.97"], "heights_over_the_clean_slab's_highest_atom_but_H_ang": [1.74, 1.74, 3.35, 1.47, 1.47], "largest_move_of_a_slab_atom_but_H_ang": 0.3, "bader_charge_e": 0.64, "atoms'_Hirshfeld_moments_muB": [0.0, 0.0, 0.0, 0.0, 0.0], "moment_of_the_cell_muB": 0.0, "work_function_eV": 4.02, "binding_within_the_cluster_lifted_off_and_frozen_eV": 14.95, "binding_of_that_frozen_cluster_to_the_slab_eV": 14.76, "distance_to_its_periodic_image_ang": 9.6, "atoms_from_its_middle_ang": ["Mo -1.24 1.23 -0.21", "Mo 1.23 -1.24 -0.21", "Mo 0.00 0.00 1.39", "Mo -1.31 -1.31 -0.48", "Mo 1.31 1.31 -0.48"], "nearest_slab_atoms_ang": ["N -1.56 1.56 -2.25", "N 1.56 -1.56 -2.24", "W 0.00 0.00 -2.34", "W 0.13 3.08 -2.15", "W 3.08 0.13 -2.15", "W -3.08 -0.14 -2.15", "W -0.13 -3.08 -2.15", "W 3.01 3.01 -2.22", "W -3.01 -3.01 -2.22", "W -3.04 3.03 -2.30", "W 3.04 -3.04 -2.30"]}, "reacted": {"shape": "planar", "distances_between_neighbours_ang": [2.42, 2.46, 2.79, 2.8, 3.23, 3.25, 3.31], "each_atom's_nearest_in_the_slab_ang": ["N 1.94", "W 2.59, W 2.63", "N 2.02", "N 1.95", "N 1.96"], "heights_over_the_clean_slab's_highest_atom_but_H_ang": [1.37, 1.61, 1.72, 1.92, 1.32], "slab_bonds_parted": {"N–W": 9}, "largest_move_of_a_slab_atom_but_H_ang": 1.79, "bader_charge_e": 1.25, "atoms'_Hirshfeld_moments_muB": [0.0, 0.0, 0.0, 0.0, 0.0], "moment_of_the_cell_muB": 0.0, "work_function_eV": 4.0, "distance_to_its_periodic_image_ang": 7.0, "atoms_from_its_middle_ang": ["Mo 2.09 0.87 -0.21", "Mo -0.54 -0.03 0.02", "Mo -2.03 -1.98 0.13", "Mo 0.77 -2.04 0.33", "Mo -0.29 3.18 -0.27"], "nearest_slab_atoms_ang": ["N 4.01 0.79 -0.49", "N -0.56 -3.25 -0.42", "N -0.43 5.12 -0.50", "W 1.11 2.25 -2.01", "W -2.03 -0.75 -2.03", "W 1.11 -0.73 -1.86", "W -1.95 2.09 -1.80", "W -1.96 -3.77 -1.80", "W 1.01 -3.66 -1.84", "W 4.19 2.29 -1.79", "W 1.07 5.37 -1.78", "W 4.14 -0.65 -1.83", "W -1.86 5.33 -1.84"]}}, "lone_adatom": {"binding_against_the_free_atom_eV": {"PBEsol": 5.24, "r²SCAN+rVV10": 4.17, "RPBE": 3.82}, "in_PBEsol": {"each_atom's_nearest_in_the_slab_ang": ["W 2.53, W 2.53, W 2.61, W 2.61"], "heights_over_the_clean_slab's_highest_atom_but_H_ang": [1.26], "largest_move_of_a_slab_atom_but_H_ang": 0.11, "bader_charge_e": -0.08, "atoms'_Hirshfeld_moments_muB": [0.0], "moment_of_the_cell_muB": 0.0, "work_function_eV": 3.77}}, "free_atom's_unpaired_electrons": {"PBEsol": 6.0, "r²SCAN+rVV10": 6.0, "RPBE": 6.0}, "bulk_metal_cohesive_energy_eV": {"PBEsol": 7.12, "r²SCAN+rVV10": 5.99, "RPBE": 5.65}, "clean_slab_in_PBEsol": {"work_function_eV": 4.0}, "other_runs": "Those of the lone adatom, the clean slab and the other references are in this pair's record of two atoms, and each smaller cluster's in its own.", "notes_on_the_results": {"doubts": ["With 1, 2, 3, 4 and 5 Mo a reacted structure lies lower in PBEsol, so the intact ones that the energies use are only metastable.", "The clean slab is magnetic in r²SCAN+rVV10, which may be an artefact, and the energies there include whatever of that magnetism the metal quenches."]}, "run_times": ["relaxations with a learned potential, and not DFT, 5 runs (101 atoms): 1 to 22 s each on one shared H100.", "search for a cluster's structures on the learned potential PET-MAD-S v1.6.0 (101 atoms): 717 s on 8 vCPUs (AMD EPYC).", "search for a cluster's structures on the learned potential PET-OMat-S v1.0.0 (101 atoms): 468 s on 8 vCPUs (Intel Xeon).", "PBEsol points of a first look at a cluster, in the DFT code, 12 runs (101 atoms): 157 to 407 s each on 16 vCPUs (AMD EPYC, Intel Xeon).", "PBEsol points of a first look at a cluster (first steps chosen on PET-MAD-S v1.6.0, corrected to them), in the DFT code, 6 runs (101 atoms): 185 to 515 s each on 16 vCPUs (Intel Xeon).", "PBEsol points of a first look at a cluster (first steps chosen on PET-OMat-S v1.0.0, corrected to them), in the DFT code, 4 runs (101 atoms): 204 to 317 s each on 16 vCPUs (Intel Xeon).", "PBEsol points that relax a cluster (first steps chosen on PET-OMat-S v1.0.0, corrected to them), in the DFT code, 4 runs (101 atoms): 110 to 1,128 s each on 8 vCPUs (AMD EPYC, Intel Xeon).", "PBEsol points that relax a cluster, in the DFT code, 2 runs (101 atoms): 285 to 436 s each on 8 vCPUs (Intel Xeon).", "PBEsol points that relax a cluster, with the search for lower states (first steps chosen on PET-OMat-S v1.0.0, corrected to them), in the DFT code, 2 runs (101 atoms): 664 to 1,581 s each on 32 vCPUs (AMD EPYC, Intel Xeon).", "PBEsol points that relax a cluster, with the search for lower states, in the DFT code, 2 runs (101 atoms): 703 to 1,305 s each on 32 vCPUs (Intel Xeon).", "r²SCAN+rVV10 points that relax a cluster, with the search for lower states, in the DFT code, 2 runs (101 atoms): 1,060 to 2,060 s each on 32 vCPUs (AMD EPYC, Intel Xeon).", "RPBE points that relax a cluster, with the search for lower states, in the DFT code, 2 runs (101 atoms): 571 to 1,220 s each on 32 vCPUs (AMD EPYC).", "PBEsol single points of a cluster lifted off its slab, with the search for lower states, in the DFT code, 2 runs (5 atoms): 116 to 155 s each on 8 vCPUs (Intel Xeon)."]}